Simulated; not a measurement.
{"formula": "FrCa2Ta3O10", "space_group": "P4/mmm", "property": "orbital make-up of the electronic states", "method": {"name": "r²SCAN, with Löwdin's projections of the states", "program": "our DFT code", "known_error": "In our tests on 61 crystals, our DFT code and VASP agreed within 0.05 eV on a centre and 1 point on a share nine times in ten, but another choice of orbitals often changes a share by 10 to 60% of itself, and typically moves a centre by 0.1 eV, or by 0.3 for an early metal's d and 0.7 for a metal's p."}, "notes": ["Our DFT code projects the states on free atoms' orbitals, made orthogonal by Löwdin's method, and our own script averages over energy, so counts and shares are approximate.", "A shell's centre is the mean energy of the middle 80% of its filled states, over all its element's atoms, and its marks are the means around their 10% and 90% points. Its count includes its share of the bonds, so a formally empty shell has one too.", "What a shell has below the lowest energy that is counted, as in the 2s bands of N, O and F, is left out, so its count can be short.", "Energies are from the valence-band top, and states are counted down to −12 eV. A shell may have gaps between its marks, so its centre is a mean and needn't be a level. Weight in a distant band can pull a mark far out, and the centre too.", "The shares of the highest filled and the lowest empty state are means over any states that are degenerate with them. Those within 0.3 eV can differ, since a flatter band nearby can outweigh that state.", "The rest of the states lies in shells that aren't named, such as most elements' outer s, or in no orbital, as between the atoms. Most metals' empty p shells aren't projected on, so their neighbours' counts and shares take in part of that weight.", "The empty d shell of Ca is projected on for the shares, and not for the counts.", "The d shell of Ca is wide enough to take in part of the neighbours' states, so its weight in the filled states can be too high.", "These states are calculated without spin–orbit coupling, which would split Ta 5d.", "The remaining notes are on the crystal's structure and ground state.", "Nearly all the compounds of Fr from which the hull is built are copies of like elements' compounds, so a missing competing phase is likelier than usual.", "The gap in r²SCAN is typically 20 to 30% too narrow, by our tests."], "structure": {"cell": {"a": 3.917, "c": 15.427}, "sites": [["Fr", "1a", 0, 0, 0], ["Ca", "2g", 0, 0, 0.3532], ["Ta", "1d", 0.5, 0.5, 0.5], ["Ta", "2h", 0.5, 0.5, 0.226], ["O", "2e", 0, 0.5, 0.5], ["O", "2h", 0.5, 0.5, 0.1107], ["O", "2h", 0.5, 0.5, 0.3737], ["O", "4i", 0, 0.5, 0.2531]], "relaxed_in": "r²SCAN", "starting_structure": "a guess, made by putting other elements into another crystal's structure, with its cell estimated from like compounds, by learned potentials and a fit to DFT's volumes"}, "values": {"filled_shells": {"Ta 5d": {"electrons_per_atom": 2.4, "centre_eV": -3.73, "lower_mark_eV": -5.2, "upper_mark_eV": -1.6}, "O 2p": {"electrons_per_atom": 5.0, "centre_eV": -2.32, "lower_mark_eV": -4.8, "upper_mark_eV": -0.6}}, "shares_within_0.3_eV_of_the_valence_band_top_percent": {"O 2p": 97, "Ca 3d": 1, "Ta 5d": 1, "the rest": 1}, "shares_within_0.3_eV_of_the_conduction_band_bottom_percent": {"Ta 5d": 93, "Ca 3d": 3, "O 2p": 3, "the rest": 1}, "shares_of_the_highest_filled_state_percent": {"O 2p": 98, "the rest": 1}, "shares_of_the_lowest_empty_state_percent": {"Ta 5d": 97, "Ca 3d": 3}}, "ground_state": {"method": "r²SCAN", "program": "our DFT code", "energy_above_hull_meV_per_atom": 31, "magnetic_order": "none"}, "run_times": {"this_property": ["Our DFT code, r²SCAN single point with density of states, 2 runs (16 atoms, 147 k-points, 784-point k-mesh for the density of states): 23 to 27 s each on 16 vCPUs (Intel Xeon).", "Of these, the runs added for the analysis of the shells (methods run: r²SCAN) used 6.1 vCPU-minutes.", "Of these, the runs added for the analysis of the band edges (methods run: r²SCAN) used 7.2 vCPU-minutes.", "A calculation may also rest on runs that weren't added for it."]}}